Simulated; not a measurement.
{"material": "amorphous Si₈₉Y₁₁ oxide", "family": "silicate, aluminate and oxynitride glasses", "design": {"Al": 0, "Mg": 0, "Sr": 0, "La": 0, "Y": 11, "Sc": 0, "Ta": 0, "Ti": 0, "nitrogen": 0}, "nominal_atomic_percent": {"Si": 30.22, "Y": 3.73, "O": 66.04}, "method": "One small cell of this glass, which a learned potential quenched from the melt. r²SCAN in the DFT code relaxed the atoms without spin, in a cell whose volume the potential had set, and HSE06 was run on the result. A gap lies between a cell's highest filled and lowest empty levels at Γ, so tail and defect states count. The formation energy is from the elements' crystals and O₂ and N₂ molecules, with no correction. The quench is many orders of magnitude faster than any real melt's, and the glass has no hydrogen or pores, so a deposited film may be denser or lighter. This composition may crystallise or unmix when it is really melted.", "check_against_measurements": "None of these values has been checked against measurements.", "atoms_in_the_cell": {"O": 53, "Si": 25, "Y": 2}, "shows_crystalline_order": false, "formation_energy_ev_per_atom": -2.961, "r2scan_gap_ev": 5.355, "hse06_gap_ev": 6.432, "relaxation": {"converged": true, "steps": 9, "energy_change_ev": -0.083, "largest_force_left_ev_per_angstrom": 0.045}, "structure_from_the_learned_potential": {"cubic_cell_side_angstrom": 10.633, "positions_angstrom": {"O": [[9.688, 6.338, 4.712], [4.68, 0.561, 10.441], [7.462, 7.865, 6.634], [7.184, 10.135, 10.11], [6.008, 0.748, 5.573], [9.755, 0.442, 10.315], [4.452, 4.785, 3.743], [8.581, 3.611, 1.051], [7.649, 8.635, 2.819], [9.921, 1.934, 2.676], [5.052, 9.163, 2.016], [9.274, 8.888, 0.671], [3.661, 0.792, 6.591], [5.697, 6.805, 2.961], [7.628, 1.09, 3.577], [5.175, 2.247, 3.506], [3.202, 7.27, 6.975], [3.377, 7.308, 4.047], [3.546, 8.639, 9.203], [9.568, 6.778, 7.333], [4.923, 9.302, 6.937], [1.817, 10.267, 8.191], [10.28, 4.487, 2.959], [5.924, 0.777, 8.185], [6.806, 5.215, 7.249], [1.067, 0.572, 5.997], [9.217, 1.9, 5.475], [6.998, 7.466, 0.83], [3.263, 3.307, 2.007], [9.736, 9.285, 6.281], [2.1, 1.101, 1.107], [6.858, 1.982, 10.501], [8.951, 8.943, 8.687], [7.515, 2.884, 7.576], [9.362, 4.312, 6.301], [2.6, 5.035, 8.327], [1.296, 8.727, 4.976], [1.464, 9.24, 10.589], [1.277, 7.49, 8.541], [4.804, 3.551, 8.158], [5.92, 3.845, 1.585], [5.439, 6.56, 5.521], [6.826, 4.361, 9.74], [1.039, 5.749, 6.418], [1.067, 6.792, 3.117], [1.995, 9.236, 2.557], [0.714, 3.27, 0.924], [5.493, 7.136, 8.165], [9.34, 6.674, 2.052], [10.132, 10.508, 4.013], [7.066, 3.191, 5.057], [2.236, 2.406, 7.782], [2.955, 3.178, 10.115]], "Si": [[2.27, 2.696, 0.867], [0.275, 9.916, 5.372], [4.291, 8.131, 7.829], [10.058, 5.759, 6.188], [10.27, 6.079, 3.224], [1.891, 8.906, 9.095], [4.714, 3.579, 2.674], [4.687, 6.355, 4.111], [8.92, 8.256, 7.237], [2.164, 0.878, 7.175], [6.416, 1.809, 4.428], [8.775, 9.861, 10.007], [6.19, 8.097, 2.171], [2.003, 6.35, 7.578], [6.123, 0.707, 9.819], [9.996, 3.366, 1.829], [8.295, 3.108, 6.152], [5.16, 0.268, 6.859], [9.187, 1.231, 3.986], [1.982, 8.043, 3.645], [6.421, 3.963, 8.212], [8.401, 7.866, 1.571], [6.352, 6.692, 6.84], [3.185, 3.524, 8.559], [7.047, 3.466, 0.454]], "Y": [[3.463, 9.898, 0.883], [0.304, 10.486, 1.431]]}}, "structure_relaxed_by_dft": {"cubic_cell_side_angstrom": 10.633, "positions_angstrom": {"O": [[9.715, 6.35, 4.735], [4.684, 0.607, 10.532], [7.438, 7.862, 6.601], [7.139, 10.094, 10.154], [6.016, 0.804, 5.613], [9.697, 0.444, 10.323], [4.432, 4.81, 3.709], [8.575, 3.625, 1.073], [7.672, 8.662, 2.689], [9.903, 1.939, 2.67], [5.044, 8.921, 1.827], [9.288, 8.826, 0.569], [3.651, 0.803, 6.605], [5.873, 6.773, 3.094], [7.611, 1.119, 3.595], [5.156, 2.264, 3.53], [3.18, 7.292, 6.967], [3.462, 7.371, 4.026], [3.538, 8.719, 9.147], [9.555, 6.805, 7.345], [4.932, 9.306, 6.874], [1.757, 10.294, 8.161], [10.249, 4.48, 2.996], [5.875, 0.733, 8.237], [6.82, 5.232, 7.3], [1.069, 0.583, 5.961], [9.213, 1.943, 5.473], [7.082, 7.264, 0.847], [3.268, 3.295, 1.995], [9.736, 9.278, 6.248], [2.066, 1.111, 1.121], [6.901, 1.963, 10.499], [8.896, 9.018, 8.622], [7.489, 2.88, 7.575], [9.34, 4.341, 6.331], [2.627, 5.055, 8.334], [1.296, 8.728, 4.957], [1.467, 9.277, 10.552], [1.279, 7.507, 8.548], [4.799, 3.542, 8.183], [5.923, 3.822, 1.59], [5.386, 6.487, 5.591], [6.82, 4.357, 9.761], [1.029, 5.741, 6.457], [1.165, 6.699, 3.206], [1.974, 9.17, 2.528], [0.708, 3.306, 0.951], [5.477, 7.172, 8.18], [9.472, 6.738, 2.08], [10.105, 10.526, 4.012], [7.069, 3.229, 5.054], [2.208, 2.428, 7.762], [2.922, 3.159, 10.108]], "Si": [[2.252, 2.7, 0.874], [0.277, 9.919, 5.347], [4.281, 8.16, 7.795], [10.056, 5.778, 6.214], [10.324, 6.07, 3.263], [1.879, 8.943, 9.062], [4.708, 3.586, 2.669], [4.728, 6.358, 4.124], [8.895, 8.274, 7.206], [2.146, 0.897, 7.157], [6.41, 1.849, 4.447], [8.73, 9.858, 9.993], [6.251, 7.981, 2.12], [2.005, 6.362, 7.594], [6.108, 0.694, 9.869], [9.985, 3.378, 1.843], [8.279, 3.138, 6.161], [5.151, 0.281, 6.873], [9.175, 1.258, 3.992], [2.019, 8.02, 3.651], [6.416, 3.965, 8.236], [8.457, 7.822, 1.517], [6.33, 6.699, 6.873], [3.169, 3.527, 8.56], [7.05, 3.448, 0.461]], "Y": [[3.463, 9.881, 0.895], [0.288, 10.477, 1.376]]}}, "run_times": ["a learned potential's quench at 7 K/ps in LAMMPS, 4 melts to a run, 4 runs (398 to 400 atoms): 2,809 to 2,851 s each on 4 vCPUs (AMD EPYC).", "a learned potential's quench of 6 small cells in LAMMPS (80 atoms): 193 s on 4 vCPUs (AMD EPYC).", "r²SCAN relaxation, 6 runs (80 to 82 atoms): 25 to 94 s each on 16 vCPUs (AMD EPYC, Intel Xeon).", "r²SCAN single point, 6 runs (80 to 82 atoms): 5 to 9 s each on 16 vCPUs (AMD EPYC).", "HSE06 single point, 6 runs (80 to 82 atoms): 9 to 33 s each on 16 vCPUs (AMD EPYC, Intel Xeon)."]}